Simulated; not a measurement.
{"formula": "Ra6ThO8", "space_group": "Fm-3m", "property": "band gap", "method": {"name": "HSE06, without phonons or spin–orbit coupling, but for the values that name the coupling", "program": "dft", "known_error": "In our tests on 150 semiconductors to which it gave 1 to 4 eV, HSE06 missed the measured gap by 0.3 eV on average, and was up to about 1 eV too narrow in ionic ones."}, "notes": ["The change that spin–orbit coupling makes to the gap is from HSE06 made self-consistent with it.", "In our tests on 16 gaps under 4 eV, HSE06 with the coupling was 0.2 eV narrower than measured on average, and it can be 1 eV narrower in an ionic crystal.", "The remaining notes are on the crystal's structure and ground state.", "Nearly all the compounds of Ra from which the hull is built are copies of like elements' compounds, so a missing competing phase is likelier than usual."], "values": {"band_gap_eV": 3.57, "gap_type": "direct", "valence_top_at": "Γ", "conduction_bottom_at": "Γ", "least_direct_gap_eV": 3.57, "band_gap_with_spin_orbit_eV": 3.39, "least_direct_gap_with_spin_orbit_eV": 3.39}, "structure": {"cell": {"a": 11.296}, "sites": [["Ra", "24d", 0, 0.25, 0.25], ["Th", "4a", 0, 0, 0], ["O", "8c", 0.25, 0.25, 0.25], ["O", "24e", 0.2079, 0, 0]], "relaxed_in": "r²SCAN", "starting_structure": "a guess, made by putting other elements into another crystal's structure, with its cell estimated from like compounds, by learned potentials and a fit to DFT's volumes"}, "ground_state": {"method": "r²SCAN", "program": "dft", "energy_above_hull_meV_per_atom": 25, "band_gap_eV": 2.71, "band_gap_with_spin_orbit_eV": 2.55, "magnetic_order": "none"}, "run_times": {"this_property": ["HSE06 single point with band energies (15 atoms, 3×3×3 k-mesh, bands at 3 k-points): 27 s on 32 vCPUs (Intel Xeon).", "HSE06 single point (15 atoms, 16 k-points): 14 s on 16 vCPUs (Intel Xeon).", "HSE06+SOC single point (15 atoms, 16 k-points): 5.4 min on 32 vCPUs (Intel Xeon).", "Together these used 3.2 vCPU-hours."]}}